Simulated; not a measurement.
{"formula": "Sc5GeSb2", "space_group": "Pnma", "property": "magnetic ground state among collinear orders", "method": {"name": "r²SCAN", "program": "dft", "known_error": "On metals with no moment on V to Ni or in an f shell in our tests, it told rightly whether a magnet has a net moment or is an antiferromagnet in 4 of 7, gave moments to 7 of 18 that have no magnetic order, and made weak magnets' moments several times too large. Its competing phases and elements may have used any of our builds. Put on one zero, their energies agreed within 0.13 meV per atom in nine of ten, but about one magnetic run in fifty ended in another state."}, "notes": ["The moments are spins alone, and a site's is that within a sphere whose radius is about 0.4 of its atom's shortest bond.", "A label such as Sc1 counts that element's sites, in the structure's order.", "The values with spin–orbit coupling rest on a further run, with no atom moved and the spins started along c. All the others leave it out.", "The polarisation is averaged over about 0.1 eV."], "caution": "Some of these results are doubtful; see the notes after them.", "structure": {"cell": {"a": 11.117, "b": 8.581, "c": 7.48}, "sites": [["Sc", "4c", 0.0037, 0.25, 0.0366], ["Sc", "4c", 0.2187, 0.25, 0.3309], ["Sc", "4c", 0.2904, 0.25, 0.8562], ["Sc", "8d", 0.0639, 0.0552, 0.6858], ["Ge", "4c", 0.4766, 0.25, 0.0887], ["Sb", "8d", 0.1735, 0.5109, 0.0672]], "relaxed_in": "r²SCAN", "starting_structure": "a guess, made by putting other elements into another crystal's structure, and relaxing or resizing it with learned potentials"}, "values": {"magnetic_order": "ferromagnetic", "kind_of_order_is_decided_in_this_method": false, "net_moment_μB_per_formula_unit": 1.35, "magnetisation_T": 0.088, "site_moments_μB": {"Sc1": 0.21, "Sc2": 0.22, "Sc3": 0.04, "Sc4": 0.16, "Ge": -0.04}, "spin_polarisation_at_fermi_level_percent": 0, "with_spin_orbit": {"sizes_of_spin_moments_μB": {"Sc": {"from": 0.05, "to": 0.23}}, "net_spin_moment_μB_per_formula_unit": 1.39}, "without_it_on_the_same_k_points": {"sizes_of_spin_moments_μB": {"Sc": {"from": 0.05, "to": 0.23}}, "net_spin_moment_μB_per_formula_unit": 1.39}, "list_of_orders": [{"order": "parallel spins", "energy_meV_per_magnetic_atom": 0}, {"order": "no moments", "energy_meV_per_magnetic_atom": 3.3}]}, "ground_state": {"method": "r²SCAN", "program": "dft", "energy_above_hull_meV_per_atom": 0}, "notes_on_the_results": {"notes": ["By their coarse meshes of k-points, the list's energies can be several meV off.", "The magnetic order is undecided, since the lowest states are too close to rank with confidence. One of them has no moments, and the values are for another. DFT often gives a metal weak moments that the real one lacks, so this one's may not be real.", "This is the lowest state found from 84 collinear starts. The list's distances and energies, per magnetic atom, are from rougher runs with fewer k-points, on the structure relaxed from parallel spins. With the two compared states relaxed and with the full k-points, the best other state lies 2.7 meV per magnetic atom higher. The atoms that count as magnetic here are 4/5 of the Sc."]}}